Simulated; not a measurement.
{"material": "R-3m BaGeF₆(11-20) on P-3m1 Ge₂Sb₂Te₅(0001)", "family": "junctions of semiconductors and insulators", "design": {"substrate": "Ge2Sb2Te5", "film": "BaGeF6", "fit": 1}, "method": "One abrupt interface between two stoichiometric slabs in vacuum, at 0 K, with the film strained to the substrate. Indices are on the axes of each space group's standard setting. Each crystal was relaxed beforehand in r²SCAN+rVV10 in VASP. The learned potential PET-MAD ranked its faces and endings, and with D3 chose the arrangement, and but for magnetic metals and some other magnets set the film's thinning and inner displacements and each slab's far face, which DFT holds as they are. r²SCAN+rVV10 in our DFT code (PAW, 480 eV, dipole correction) relaxed up to 6 Å on each side of the interface, and the same atoms of each slab alone, for up to three pairs of endings. The values are those of the pair with the highest work of separation less the cost of its two cuts, which is the potential's less what the bare slabs gain in DFT. Band edges are those of the unstrained bulk crystals in HSE06, plus any spin–orbit shift from r²SCAN in VASP, lined up by the atoms' potentials in each slab's middle, and followed to the interface along any field there.", "check_against_measurements": {"summary": "The valence offsets were compared with published measurements on 103 pairs, whatever face was measured, and the conduction offsets on 40, many of them derived from measured gaps. They were 0.91 and 0.93 eV off (root mean square). Half of the valence offsets were within 0.38 eV, but 19 missed by over 1 eV, and the worst by 3.9 eV. Sorted afterwards, those with a face that is said to be made neutral by a partly filled plane, or with a warning of a field, did no better than predicting no change, and those with a gap of over 6 eV were about 1.2 eV off. The work and the dipole are unchecked. About a fifth of the library was added after this comparison: most of its magnets, ordered alloys and semimetals, every crystal of over 24 atoms, and those with Pr, Nd or a noble gas.", "properties": {"valence offset": {"bar": "missed, with a mean error in a change of 0.92 eV, against a bar of 0.35 and 1.76 for predicting no change", "least_change_taken_as_resolved": "0.95 eV"}, "conduction offset": {"bar": "missed, with a mean error in a change of 0.70 eV, against a bar of 0.35 and 1.42 for predicting no change", "least_change_taken_as_resolved": "0.95 eV"}}}, "warnings": ["Spin–orbit coupling may close or invert Ge₂Sb₂Te₅'s gap, which these edges don't allow for, so they may be out by a few tenths of an eV.", "Ge₂Sb₂Te₅ is a small ordered cell, which stands for a crystal whose mixed atoms are usually disordered. Its gap and band edges may differ from a random one's by a few tenths of an eV.", "Nothing tests how far the two crystals would react in time, or whether this interface could be grown. Other faces, endings or oxygen contents can give very different values."], "substrate": {"formula": "Ge2Sb2Te5", "space_group": "P-3m1", "lattice_lengths_A": [4.243, 4.243, 17.33], "face": "(0001)", "cells_in_the_ending": 1, "outer_planes_before_relaxing": "Te, Sb at 1.7 Å", "on_the_relaxed_bare_face": "each element's outermost atom lies at a depth of 0.0 Å for Te, 1.7 Å for Sb and 5.4 Å for Ge", "hse06_gap_eV": 0.33, "r2scan_rvv10_gap_without_spin_orbit_coupling_eV": 0.37, "spin_orbit_coupling_included": true, "bare_ionisation_energy_eV": 4.65, "bare_electron_affinity_eV": 4.32}, "film": {"formula": "BaGeF6", "space_group": "R-3m", "lattice_lengths_A": [7.271, 7.271, 7.058], "face": "(11-20)", "cells_in_the_ending": 1, "outer_planes_before_relaxing": "F₂, BaGeF₂ at 1.3 Å, F₂ at 2.5 Å", "on_the_relaxed_bare_face": "each element's outermost atom lies at a depth of 0.0 Å for F, 1.2 Å for Ge and 1.3 Å for Ba", "note": "The lattice lengths are the unstrained crystal's, and the bare levels the strained film's.", "hse06_gap_eV": 8.56, "r2scan_rvv10_gap_without_spin_orbit_coupling_eV": 7.0, "spin_orbit_coupling_included": true, "bare_ionisation_energy_eV": 10.64, "bare_electron_affinity_eV": 2.09}, "fit": "3 cells of BaGeF₆(11-20) on 6 of Ge₂Sb₂Te₅(0001), with [0001] along [1-100], in 93.6 Å² and 228 atoms; the film is strained by +4.1% and +1.1% in the plane and −1.2% along its normal", "values": {"valence_offset_eV": -5.94, "conduction_offset_eV": 2.28, "work_of_separation_J_per_m2": 0.21, "shortest_distance_across_A": 3.03, "interface_dipole_eV": 0.04, "alignment": "straddling (type I), with the lower conduction edge in Ge₂Sb₂Te₅ and the higher valence edge in Ge₂Sb₂Te₅"}, "standard_errors": {}, "definitions": {"valence_offset_eV": "The film's valence edge less the substrate's.", "conduction_offset_eV": "The film's conduction edge less the substrate's.", "work_of_separation_J_per_m2": "The energy to part the interface into two relaxed slabs, with the film still strained.", "shortest_distance_across_A": "The shortest distance between an atom of the substrate and one of the film.", "interface_dipole_eV": "How far joining raises the film's levels against the substrate's, from where a common vacuum level puts them."}, "search": ["the learned potential PET-MAD, with D3's dispersion, relaxed 32 placings, and has a work of separation of 0.25 J/m² for this one", "Ge₂Sb₂Te₅ ends, before relaxing and in one cell of its face, in Te, Sb at 1.7 Å", "BaGeF₆ ends, before relaxing and in one cell of its face, in F₂, BaGeF₂ at 1.3 Å, F₂ at 2.5 Å"], "other_endings": [], "bonding": "shortest distance across 3.03 Å (F–Te, the film's atom first); contacts within 1.17 times their covalent radii and 0.7 Å of both atoms' shortest: none", "structure": {"cell_A": [[0.0, 7.35, 0.0], [-12.73, 0.0, 0.0], [0.0, 0.0, 64.8]], "symbols": "Te Sb Te Ge Te Ge Te Sb Te Te Sb Te Ge Te Ge Te Sb Te Te Sb Te Ge Te Ge Te Sb Te Te Sb Te Ge Te Ge Te Sb Te Te Sb Te Ge Te Ge Te Sb Te Te Sb Te Ge Te Ge Te Sb Te Te Sb Te Ge Te Ge Te Sb Te Te Sb Te Ge Te Ge Te Sb Te Te Sb Te Ge Te Ge Te Sb Te Te Sb Te Ge Te Ge Te Sb Te Te Sb Te Ge Te Ge Te Sb Te Te Sb Te Ge Te Ge Te Sb Te F F Ba Ge F F F F F F Ba Ge F F F F F F Ba Ge F F F F F F Ba Ge F F F F F F Ba Ge F F F F F F Ba Ge F F F F F F Ba Ge F F F F F F Ba Ge F F F F F F Ba Ge F F F F F F Ba Ge F F F F F F Ba Ge F F F F F F Ba Ge F F F F F F Ba Ge F F F F F F Ba Ge F F F F F F Ba Ge F F F F", "substrate_atoms": 108, "positions_from_the_learned_potential_A": [[-6.36, 1.23, 6.75], [-8.48, 0.0, 8.45], [-8.48, 2.45, 10.47], [-6.36, 1.22, 12.13], [-8.49, -0.0, 13.85], [-8.49, 2.45, 15.56], [-6.36, 1.22, 17.22], [-8.49, -0.0, 19.25], [-8.49, 2.45, 20.96], [-6.36, 1.22, 24.07], [-8.49, -0.0, 25.77], [-8.49, 2.45, 27.8], [-6.36, 1.22, 29.46], [-8.49, -0.0, 31.18], [-8.49, 2.45, 32.9], [-6.37, 1.22, 34.52], [-8.47, 7.33, 36.57], [-8.47, 2.45, 38.26], [-8.48, 4.9, 6.75], [-10.6, 3.68, 8.45], [-10.61, 6.13, 10.47], [-8.49, 4.9, 12.13], [-10.61, 3.67, 13.85], [-10.61, 6.12, 15.56], [-8.49, 4.9, 17.22], [-10.61, 3.67, 19.25], [-10.61, 6.12, 20.96], [-8.49, 4.9, 24.07], [-10.61, 3.67, 25.77], [-10.61, 6.12, 27.8], [-8.49, 4.9, 29.46], [-10.61, 3.67, 31.18], [-10.61, 6.12, 32.9], [-8.48, 4.91, 34.53], [-10.62, 3.68, 36.56], [-10.62, 6.13, 38.27], [-2.12, 1.23, 6.75], [-4.24, 0.0, 8.45], [-4.24, 2.45, 10.47], [-2.12, 1.22, 12.13], [-4.24, -0.0, 13.85], [-4.24, 2.45, 15.56], [-2.12, 1.22, 17.22], [-4.24, -0.0, 19.25], [-4.24, 2.45, 20.96], [-2.12, 1.22, 24.07], [-4.24, -0.0, 25.77], [-4.24, 2.45, 27.8], [-2.12, 1.22, 29.46], [-4.24, -0.0, 31.18], [-4.24, 2.45, 32.9], [-2.13, 1.23, 34.55], [-4.26, 7.35, 36.58], [-4.25, 2.44, 38.27], [-4.24, 4.9, 6.75], [-6.36, 3.68, 8.45], [-6.36, 6.13, 10.47], [-4.24, 4.9, 12.13], [-6.36, 3.67, 13.85], [-6.36, 6.12, 15.56], [-4.24, 4.9, 17.22], [-6.36, 3.67, 19.25], [-6.36, 6.12, 20.96], [-4.24, 4.9, 24.07], [-6.36, 3.67, 25.77], [-6.36, 6.12, 27.8], [-4.24, 4.9, 29.46], [-6.36, 3.67, 31.18], [-6.36, 6.12, 32.9], [-4.24, 4.9, 34.52], [-6.39, 3.68, 36.56], [-6.4, 6.09, 38.26], [-10.6, 1.23, 6.75], [-12.72, 0.0, 8.45], [-12.73, 2.45, 10.47], [-10.61, 1.22, 12.13], [0.0, 0.0, 13.85], [0.0, 2.45, 15.56], [-10.61, 1.22, 17.22], [0.0, 0.0, 19.25], [0.0, 2.45, 20.96], [-10.61, 1.22, 24.07], [0.0, 0.0, 25.77], [0.0, 2.45, 27.8], [-10.61, 1.22, 29.46], [0.0, 0.0, 31.18], [0.0, 2.45, 32.9], [-10.61, 1.23, 34.53], [-0.01, 0.01, 36.57], [-12.7, 2.49, 38.25], [-12.73, 4.9, 6.75], [-2.12, 3.68, 8.45], [-2.12, 6.13, 10.47], [0.0, 4.9, 12.13], [-2.12, 3.67, 13.85], [-2.12, 6.12, 15.56], [0.0, 4.9, 17.22], [-2.12, 3.67, 19.25], [-2.12, 6.12, 20.96], [0.0, 4.9, 24.07], [-2.12, 3.67, 25.77], [-2.12, 6.12, 27.8], [0.0, 4.9, 29.46], [-2.12, 3.67, 31.18], [-2.12, 6.12, 32.9], [-0.01, 4.91, 34.55], [-2.1, 3.67, 36.57], [-2.14, 6.15, 38.28], [-10.02, 1.96, 58.05], [-8.83, 6.93, 58.05], [-0.94, 6.9, 56.71], [-9.43, 0.77, 56.88], [-10.98, 7.15, 56.85], [-7.88, 1.75, 56.84], [-8.79, 7.02, 55.57], [-10.07, 1.88, 55.57], [-12.27, 6.77, 54.41], [-6.58, 2.15, 54.4], [-11.55, 2.01, 53.23], [-11.55, 5.69, 53.15], [-8.74, 2.16, 53.17], [-10.11, 6.77, 53.17], [-6.58, 2.15, 51.91], [-12.27, 6.77, 51.91], [-10.14, 1.87, 50.83], [-8.71, 7.06, 50.84], [-0.94, 6.91, 49.58], [-9.43, 0.79, 49.57], [-10.84, 7.02, 49.58], [-8.02, 1.91, 49.58], [-8.71, 7.05, 48.32], [-10.15, 1.87, 48.32], [-12.26, 6.77, 47.24], [-6.59, 2.16, 47.25], [-11.55, 2.01, 46.0], [-11.54, 5.69, 46.01], [-8.75, 2.17, 45.97], [-10.09, 6.76, 45.97], [-6.6, 2.14, 44.74], [-12.25, 6.79, 44.74], [-10.11, 1.85, 43.53], [-8.72, 7.04, 43.5], [-9.43, 4.45, 42.5], [-9.43, 0.78, 42.23], [-10.92, 7.06, 42.24], [-7.93, 1.84, 42.23], [-8.77, 7.01, 41.0], [-10.11, 1.93, 41.05], [-1.53, 4.41, 58.05], [-0.34, 2.03, 58.05], [-5.18, 2.0, 56.71], [-0.94, 3.22, 56.88], [-2.49, 2.25, 56.85], [-12.12, 4.2, 56.84], [-0.3, 2.12, 55.57], [-1.59, 4.33, 55.57], [-3.78, 1.87, 54.41], [-10.82, 4.6, 54.4], [-3.06, 4.46, 53.23], [-3.06, 0.79, 53.15], [-0.26, 4.61, 53.17], [-1.62, 1.87, 53.17], [-10.83, 4.6, 51.91], [-3.78, 1.87, 51.91], [-1.65, 4.32, 50.83], [-0.22, 2.16, 50.84], [-5.18, 2.01, 49.58], [-0.94, 3.24, 49.57], [-2.36, 2.12, 49.58], [-12.26, 4.36, 49.58], [-0.22, 2.15, 48.32], [-1.66, 4.32, 48.32], [-3.78, 1.87, 47.24], [-10.83, 4.61, 47.25], [-3.06, 4.46, 46.0], [-3.06, 0.79, 46.01], [-0.26, 4.62, 45.96], [-1.62, 1.87, 45.98], [-10.83, 4.59, 44.74], [-3.78, 1.88, 44.75], [-1.6, 4.34, 43.52], [-0.33, 2.11, 43.63], [-0.92, 6.85, 42.52], [-0.95, 3.17, 42.29], [-2.51, 2.23, 42.29], [-12.12, 4.12, 42.27], [-0.35, 1.89, 41.18], [-1.5, 4.28, 41.01], [-5.77, 6.86, 58.05], [-4.58, 4.48, 58.05], [-9.43, 4.45, 56.71], [-5.18, 5.67, 56.88], [-6.73, 4.7, 56.85], [-3.63, 6.65, 56.84], [-4.54, 4.57, 55.57], [-5.83, 6.78, 55.57], [-8.02, 4.32, 54.41], [-2.33, 7.05, 54.4], [-7.3, 6.91, 53.23], [-7.3, 3.24, 53.15], [-4.5, 7.06, 53.17], [-5.87, 4.32, 53.17], [-2.34, 7.05, 51.91], [-8.02, 4.32, 51.91], [-5.9, 6.77, 50.83], [-4.47, 4.61, 50.84], [-9.43, 4.46, 49.58], [-5.18, 5.69, 49.57], [-6.6, 4.57, 49.58], [-3.78, 6.81, 49.58], [-4.46, 4.6, 48.32], [-5.9, 6.77, 48.32], [-8.02, 4.32, 47.24], [-2.34, 7.06, 47.25], [-7.3, 6.91, 45.99], [-7.3, 3.24, 46.01], [-4.5, 7.06, 45.98], [-5.86, 4.31, 45.96], [-2.34, 7.04, 44.75], [-8.01, 4.33, 44.74], [-5.78, 6.8, 43.59], [-4.55, 4.55, 43.52], [-5.2, 2.03, 42.5], [-5.17, 5.72, 42.27], [-6.74, 4.8, 42.24], [-3.59, 6.63, 42.28], [-4.61, 4.58, 41.01], [-5.73, 6.99, 41.13]], "relaxed_positions_A": [[-6.36, 1.23, 6.75], [-8.48, 0.0, 8.45], [-8.48, 2.45, 10.47], [-6.36, 1.22, 12.13], [-8.49, 0.0, 13.85], [-8.49, 2.45, 15.56], [-6.36, 1.22, 17.22], [-8.49, 0.0, 19.25], [-8.49, 2.45, 20.96], [-6.36, 1.22, 24.07], [-8.49, 0.0, 25.77], [-8.49, 2.45, 27.8], [-6.36, 1.22, 29.46], [-8.49, 0.0, 31.18], [-8.49, 2.45, 32.9], [-6.37, 1.21, 34.57], [-8.47, 7.35, 36.59], [-8.46, 2.49, 38.3], [-8.48, 4.9, 6.75], [-10.6, 3.68, 8.45], [-10.61, 6.13, 10.47], [-8.49, 4.9, 12.13], [-10.61, 3.67, 13.85], [-10.61, 6.12, 15.56], [-8.49, 4.9, 17.22], [-10.61, 3.67, 19.25], [-10.61, 6.12, 20.96], [-8.49, 4.9, 24.07], [-10.61, 3.67, 25.77], [-10.61, 6.12, 27.8], [-8.49, 4.9, 29.46], [-10.61, 3.67, 31.18], [-10.61, 6.12, 32.9], [-8.47, 4.92, 34.57], [-10.61, 3.7, 36.57], [-10.63, 6.13, 38.31], [-2.12, 1.23, 6.75], [-4.24, 0.0, 8.45], [-4.24, 2.45, 10.47], [-2.12, 1.22, 12.13], [-4.24, 0.0, 13.85], [-4.24, 2.45, 15.56], [-2.12, 1.22, 17.22], [-4.24, 0.0, 19.25], [-4.24, 2.45, 20.96], [-2.12, 1.22, 24.07], [-4.24, 0.0, 25.77], [-4.24, 2.45, 27.8], [-2.12, 1.22, 29.46], [-4.24, 0.0, 31.18], [-4.24, 2.45, 32.9], [-2.13, 1.24, 34.6], [-4.26, 7.37, 36.61], [-4.25, 2.45, 38.32], [-4.24, 4.9, 6.75], [-6.36, 3.68, 8.45], [-6.36, 6.13, 10.47], [-4.24, 4.9, 12.13], [-6.36, 3.67, 13.85], [-6.36, 6.12, 15.56], [-4.24, 4.9, 17.22], [-6.36, 3.67, 19.25], [-6.36, 6.12, 20.96], [-4.24, 4.9, 24.07], [-6.36, 3.67, 25.77], [-6.36, 6.12, 27.8], [-4.24, 4.9, 29.46], [-6.36, 3.67, 31.18], [-6.36, 6.12, 32.9], [-4.23, 4.91, 34.55], [-6.38, 3.69, 36.59], [-6.4, 6.11, 38.27], [-10.6, 1.23, 6.75], [-12.72, 0.0, 8.45], [-12.73, 2.45, 10.47], [-10.61, 1.22, 12.13], [0.0, 0.0, 13.85], [0.0, 2.45, 15.56], [-10.61, 1.22, 17.22], [0.0, 0.0, 19.25], [0.0, 2.45, 20.96], [-10.61, 1.22, 24.07], [0.0, 0.0, 25.77], [0.0, 2.45, 27.8], [-10.61, 1.22, 29.46], [0.0, 0.0, 31.18], [0.0, 2.45, 32.9], [-10.61, 1.23, 34.56], [-0.01, 0.03, 36.6], [-12.7, 2.5, 38.25], [-12.73, 4.9, 6.75], [-2.12, 3.68, 8.45], [-2.12, 6.13, 10.47], [0.0, 4.9, 12.13], [-2.12, 3.67, 13.85], [-2.12, 6.12, 15.56], [0.0, 4.9, 17.22], [-2.12, 3.67, 19.25], [-2.12, 6.12, 20.96], [0.0, 4.9, 24.07], [-2.12, 3.67, 25.77], [-2.12, 6.12, 27.8], [0.0, 4.9, 29.46], [-2.12, 3.67, 31.18], [-2.12, 6.12, 32.9], [-0.01, 4.9, 34.59], [-2.1, 3.69, 36.58], [-2.12, 6.18, 38.32], [-10.02, 1.95, 57.98], [-8.83, 6.92, 57.98], [-0.94, 6.88, 56.64], [-9.43, 0.76, 56.81], [-10.98, 7.14, 56.78], [-7.88, 1.73, 56.77], [-8.79, 7.0, 55.5], [-10.08, 1.87, 55.5], [-12.27, 6.76, 54.33], [-6.58, 2.14, 54.33], [-11.55, 1.99, 53.16], [-11.55, 5.67, 53.08], [-8.75, 2.14, 53.1], [-10.11, 6.75, 53.09], [-6.59, 2.14, 51.84], [-12.27, 6.76, 51.84], [-10.14, 1.86, 50.76], [-8.71, 7.04, 50.77], [-0.94, 6.9, 49.5], [-9.43, 0.77, 49.5], [-10.85, 7.01, 49.5], [-8.02, 1.9, 49.5], [-8.71, 7.04, 48.25], [-10.15, 1.86, 48.25], [-12.27, 6.76, 47.17], [-6.59, 2.14, 47.18], [-11.55, 1.99, 45.89], [-11.55, 5.67, 45.93], [-8.75, 2.15, 45.92], [-10.1, 6.75, 45.92], [-6.58, 2.14, 44.67], [-12.27, 6.76, 44.68], [-10.11, 1.85, 43.54], [-8.74, 7.04, 43.53], [-9.43, 4.45, 42.37], [-9.43, 0.78, 42.24], [-10.93, 7.06, 42.25], [-7.93, 1.83, 42.26], [-8.77, 6.99, 41.04], [-10.13, 1.93, 41.07], [-1.53, 4.4, 57.98], [-0.34, 2.02, 57.98], [-5.19, 1.98, 56.64], [-0.94, 3.21, 56.81], [-2.49, 2.24, 56.78], [-12.12, 4.18, 56.77], [-0.3, 2.1, 55.5], [-1.59, 4.32, 55.5], [-3.78, 1.86, 54.33], [-10.82, 4.59, 54.33], [-3.06, 4.44, 53.16], [-3.06, 0.77, 53.08], [-0.26, 4.59, 53.1], [-1.63, 1.85, 53.09], [-10.83, 4.59, 51.84], [-3.78, 1.86, 51.84], [-1.66, 4.31, 50.76], [-0.23, 2.14, 50.77], [-5.19, 2.0, 49.5], [-0.94, 3.22, 49.5], [-2.36, 2.11, 49.5], [-12.27, 4.35, 49.5], [-0.22, 2.14, 48.25], [-1.66, 4.31, 48.25], [-3.78, 1.86, 47.17], [-10.83, 4.59, 47.18], [-3.06, 4.45, 45.88], [-3.06, 0.77, 45.93], [-0.26, 4.6, 45.91], [-1.63, 1.86, 45.93], [-10.82, 4.59, 44.67], [-3.8, 1.86, 44.68], [-1.61, 4.32, 43.53], [-0.32, 2.11, 43.63], [-0.93, 6.83, 42.38], [-0.95, 3.16, 42.29], [-2.51, 2.22, 42.3], [-12.13, 4.13, 42.28], [-0.33, 1.89, 41.19], [-1.53, 4.28, 41.04], [-5.78, 6.85, 57.98], [-4.59, 4.47, 57.98], [-9.43, 4.43, 56.64], [-5.19, 5.66, 56.81], [-6.74, 4.69, 56.78], [-3.64, 6.63, 56.77], [-4.55, 4.55, 55.5], [-5.83, 6.77, 55.5], [-8.03, 4.31, 54.33], [-2.34, 7.04, 54.33], [-7.31, 6.89, 53.16], [-7.31, 3.22, 53.08], [-4.5, 7.04, 53.1], [-5.87, 4.3, 53.09], [-2.34, 7.04, 51.84], [-8.03, 4.31, 51.84], [-5.9, 6.76, 50.76], [-4.47, 4.59, 50.77], [-9.43, 4.45, 49.5], [-5.19, 5.67, 49.5], [-6.6, 4.56, 49.5], [-3.78, 6.8, 49.5], [-4.47, 4.59, 48.25], [-5.91, 6.76, 48.25], [-8.02, 4.31, 47.17], [-2.35, 7.04, 47.18], [-7.3, 6.9, 45.88], [-7.31, 3.23, 45.93], [-4.5, 7.04, 45.93], [-5.86, 4.3, 45.92], [-2.32, 7.04, 44.69], [-8.03, 4.31, 44.67], [-5.8, 6.8, 43.59], [-4.54, 4.57, 43.52], [-5.19, 2.06, 42.37], [-5.17, 5.73, 42.26], [-6.73, 4.78, 42.24], [-3.61, 6.66, 42.29], [-4.59, 4.59, 41.03], [-5.75, 7.0, 41.14]], "largest_force_eV_per_A": 0.076}, "notes_on_the_results": {"warnings": ["In the slab of BaGeF₆, the elements' potentials have shifted from the bulk's by amounts that differ by 0.39 eV, and their mean places its edges."]}, "run_times": ["structure search with the learned potential PET-MAD and D3 (228 atoms): 570 s on 16 vCPUs (Intel Xeon).", "r²SCAN+rVV10 potentials and edges of a bulk crystal in our DFT code, 2 runs (8 to 9 atoms): 5 to 9 s each on 16 vCPUs (AMD EPYC).", "HSE06 band edges of a bulk crystal in our DFT code, 2 runs (8 to 9 atoms): 10 to 17 s each on 16 vCPUs (AMD EPYC, Intel Xeon).", "r²SCAN+rVV10 relaxation of a slab in our DFT code, 4 runs (108 to 228 atoms): 39 to 3,853 s each on 16 vCPUs (AMD EPYC, Intel Xeon).", "r²SCAN+rVV10 single point of a slab in our DFT code (228 atoms): 389 s on 60 vCPUs (Intel Xeon).", "r²SCAN+rVV10 single point of a slab in our DFT code, 2 runs (108 to 120 atoms): 80 to 90 s each on 16 vCPUs (AMD EPYC, Intel Xeon)."]}